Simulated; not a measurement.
{"series": "Paramagnetic pairs with C on a site of Al in α-Al₂O₃, at the charge 0", "what_changes": "its partner (a small v is a vacancy)", "about": "These values are gathered from the members' own records, and the series may have further members that aren't given here. A pair of members is compared in the methods that have both. The methods disagree on it if two put it in opposite orders, each by more than any stated margin, and it's otherwise too close to tell if one is within that margin. Signs are counted likewise. A percentage is null where the mean size is within the margin. Agreement between methods doesn't show that they're right.", "quantities": [{"quantity": "the principal hyperfine coupling of ²⁷Al, for the shell and along the axis where it's largest in HSE06, in MHz", "methods_and_checks": ["These are calculated by DFT in VASP, in HSE06, a dielectric-dependent PBE0, r²SCAN and PBEsol, all at HSE06's static structure, with no spin–orbit coupling. Even in the hybrids, a small isotropic part can be off by tens of per cent or more for that reason, as each record's tests on radicals show. Each cell has one k-point. For the same spin density a coupling goes as 1/S. Against measured couplings, HSE06's median error in size was 7% for nuclei other than transition-metal guests' own, which passed our check, and 39% for those, which missed it: d³ and d⁵ ions were too small, and the d⁷ and d⁸ ions of Co, Ni and Cu too large."], "members": [{"member": "C_O, S = 1/2", "HSE06": 75.6, "DD-PBE0": 77.6, "r²SCAN": 68.3, "PBEsol": 73.0}, {"member": "Ga_Al, S = 1/2", "note": "never the lowest charge", "HSE06": 17.0, "DD-PBE0": 15.8, "r²SCAN": 18.1, "PBEsol": 23.1}, {"member": "La_Al, S = 1/2", "HSE06": 31.8, "DD-PBE0": 30.5, "r²SCAN": 33.3, "PBEsol": 38.2}, {"member": "O_i, S = 1/2", "note": "never the lowest charge", "HSE06": -18.2, "DD-PBE0": -19.0, "r²SCAN": -17.4, "PBEsol": -15.2}, {"member": "Y_Al, S = 1/2", "HSE06": 17.5, "DD-PBE0": 16.2, "r²SCAN": 18.8, "PBEsol": 24.3}, {"member": "v_Al, S = 1", "note": "another state is close", "HSE06": -14.0, "DD-PBE0": -14.3, "r²SCAN": -12.4, "PBEsol": -9.59}, {"member": "v_O, S = 1/2", "note": "never the lowest charge", "HSE06": 90.6, "DD-PBE0": 87.9, "r²SCAN": 85.8, "PBEsol": 103.0}], "agreement": {"margin": 1.0, "all methods": {"on_each_member's_sign": {"agree": 7, "disagree": 0}, "on_each_pair's_order": {"agree": 20, "disagree": 0, "too_close_to_tell": 1}}, "DD-PBE0 against HSE06": {"on_each_member's_sign": {"agree": 7, "disagree": 0}, "on_each_pair's_order": {"agree": 20, "disagree": 0, "too_close_to_tell": 1}, "mean_difference": -0.8, "mean_absolute_difference_as_percent_of_the_mean_size": 3.6, "mean_absolute_difference_in_changes_between_members_as_percent_of_their_mean_size": 3.2}, "r²SCAN against HSE06": {"on_each_member's_sign": {"agree": 7, "disagree": 0}, "on_each_pair's_order": {"agree": 20, "disagree": 0, "too_close_to_tell": 1}, "mean_difference": -0.829, "mean_absolute_difference_as_percent_of_the_mean_size": 7.0, "mean_absolute_difference_in_changes_between_members_as_percent_of_their_mean_size": 7.6}, "PBEsol against HSE06": {"on_each_member's_sign": {"agree": 7, "disagree": 0}, "on_each_pair's_order": {"agree": 20, "disagree": 0, "too_close_to_tell": 1}, "mean_difference": 5.22, "mean_absolute_difference_as_percent_of_the_mean_size": 15.8, "mean_absolute_difference_in_changes_between_members_as_percent_of_their_mean_size": 10.5}}}, {"quantity": "the principal hyperfine coupling of ¹⁷O, for the shell and along the axis where it's largest in HSE06, in MHz", "methods_and_checks": ["These are calculated by DFT in VASP, in HSE06, a dielectric-dependent PBE0, r²SCAN and PBEsol, all at HSE06's static structure, with no spin–orbit coupling. Even in the hybrids, a small isotropic part can be off by tens of per cent or more for that reason, as each record's tests on radicals show. Each cell has one k-point. For the same spin density a coupling goes as 1/S. Against measured couplings, HSE06's median error in size was 7% for nuclei other than transition-metal guests' own, which passed our check, and 39% for those, which missed it: d³ and d⁵ ions were too small, and the d⁷ and d⁸ ions of Co, Ni and Cu too large."], "members": [{"member": "C_O, S = 1/2", "HSE06": -48.8, "DD-PBE0": -49.6, "r²SCAN": -51.8, "PBEsol": -45.3}, {"member": "Ga_Al, S = 1/2", "note": "never the lowest charge", "HSE06": -42.0, "DD-PBE0": -42.7, "r²SCAN": -49.0, "PBEsol": -37.3}, {"member": "La_Al, S = 1/2", "HSE06": -64.3, "DD-PBE0": -64.6, "r²SCAN": -69.6, "PBEsol": -61.4}, {"member": "O_i, S = 1/2", "note": "never the lowest charge", "HSE06": -306.0, "DD-PBE0": -323.0, "r²SCAN": -319.0, "PBEsol": -238.0}, {"member": "Y_Al, S = 1/2", "HSE06": -45.2, "DD-PBE0": -46.0, "r²SCAN": -52.3, "PBEsol": -40.0}, {"member": "v_Al, S = 1", "note": "another state is close", "HSE06": -148.0, "DD-PBE0": -158.0, "r²SCAN": -152.0, "PBEsol": -95.5}, {"member": "v_O, S = 1/2", "note": "never the lowest charge", "HSE06": -29.2, "DD-PBE0": -29.7, "r²SCAN": -32.3, "PBEsol": -27.0}], "agreement": {"margin": 1.0, "all methods": {"on_each_member's_sign": {"agree": 7, "disagree": 0}, "on_each_pair's_order": {"agree": 20, "disagree": 0, "too_close_to_tell": 1}}, "DD-PBE0 against HSE06": {"on_each_member's_sign": {"agree": 7, "disagree": 0}, "on_each_pair's_order": {"agree": 21, "disagree": 0}, "mean_difference": -4.3, "mean_absolute_difference_as_percent_of_the_mean_size": 4.4, "mean_absolute_difference_in_changes_between_members_as_percent_of_their_mean_size": 6.5}, "r²SCAN against HSE06": {"on_each_member's_sign": {"agree": 7, "disagree": 0}, "on_each_pair's_order": {"agree": 20, "disagree": 0, "too_close_to_tell": 1}, "mean_difference": -6.07, "mean_absolute_difference_as_percent_of_the_mean_size": 6.2, "mean_absolute_difference_in_changes_between_members_as_percent_of_their_mean_size": 3.9}, "PBEsol against HSE06": {"on_each_member's_sign": {"agree": 7, "disagree": 0}, "on_each_pair's_order": {"agree": 21, "disagree": 0}, "mean_difference": 19.9, "mean_absolute_difference_as_percent_of_the_mean_size": 20.3, "mean_absolute_difference_in_changes_between_members_as_percent_of_their_mean_size": 28.1}}}]}